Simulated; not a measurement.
{"material": "P4₂/mnm MgF₂(100) on P6₃/mmc MoTe₂(0001)", "family": "junctions of semiconductors and insulators", "design": {"substrate": "MoTe2", "film": "MgF2", "fit": 1}, "method": "One abrupt interface between two stoichiometric slabs in vacuum, at 0 K, with the film strained to the substrate. Indices are on the axes of each space group's standard setting. Each crystal was relaxed beforehand in r²SCAN+rVV10 in VASP. The learned potential PET-MAD ranked its faces and endings, and with D3 chose the arrangement, and but for magnetic metals and some other magnets set the film's thinning and inner displacements and each slab's far face, which DFT holds as they are. r²SCAN+rVV10 in our DFT code (PAW, 480 eV, dipole correction) relaxed up to 6 Å on each side of the interface, and the same atoms of each slab alone, for up to three pairs of endings. The values are those of the pair with the highest work of separation less the cost of its two cuts, which is the potential's less what the bare slabs gain in DFT. Band edges are those of the unstrained bulk crystals in HSE06, plus any spin–orbit shift from r²SCAN in VASP, lined up by the atoms' potentials in each slab's middle, and followed to the interface along any field there.", "check_against_measurements": {"summary": "The valence offsets were compared with published measurements on 103 pairs, whatever face was measured, and the conduction offsets on 40, many of them derived from measured gaps. They were 0.91 and 0.93 eV off (root mean square). Half of the valence offsets were within 0.38 eV, but 19 missed by over 1 eV, and the worst by 3.9 eV. Sorted afterwards, those with a face that is said to be made neutral by a partly filled plane, or with a warning of a field, did no better than predicting no change, and those with a gap of over 6 eV were about 1.2 eV off. The work and the dipole are unchecked. About a fifth of the library was added after this comparison: most of its magnets, ordered alloys and semimetals, every crystal of over 24 atoms, and those with Pr, Nd or a noble gas.", "properties": {"valence offset": {"bar": "missed, with a mean error in a change of 0.92 eV, against a bar of 0.35 and 1.76 for predicting no change", "least_change_taken_as_resolved": "0.95 eV"}, "conduction offset": {"bar": "missed, with a mean error in a change of 0.70 eV, against a bar of 0.35 and 1.42 for predicting no change", "least_change_taken_as_resolved": "0.95 eV"}}}, "warnings": ["Nothing tests how far the two crystals would react in time, or whether this interface could be grown. Other faces, endings or oxygen contents can give very different values."], "substrate": {"formula": "MoTe2", "space_group": "P6_3/mmc", "lattice_lengths_A": [3.546, 3.546, 14.239], "face": "(0001)", "cells_in_the_ending": 1, "outer_planes_before_relaxing": "Te, Mo at 1.8 Å", "on_the_relaxed_bare_face": "each element's outermost atom lies at a depth of 0.0 Å for Te and 1.8 Å for Mo", "hse06_gap_eV": 1.21, "r2scan_rvv10_gap_without_spin_orbit_coupling_eV": 0.9, "spin_orbit_coupling_included": true, "bare_ionisation_energy_eV": 5.14, "bare_electron_affinity_eV": 3.93}, "film": {"formula": "MgF2", "space_group": "P4_2/mnm", "lattice_lengths_A": [4.586, 4.586, 3.027], "face": "(100)", "cells_in_the_ending": 1, "outer_planes_before_relaxing": "F, Mg at 0.9 Å, F at 1.8 Å, F at 2.3 Å", "on_the_relaxed_bare_face": "each element's outermost atom lies at a depth of 0.0 Å for F and 0.9 Å for Mg", "note": "The lattice lengths are the unstrained crystal's, and the bare levels the strained film's.", "hse06_gap_eV": 9.63, "r2scan_rvv10_gap_without_spin_orbit_coupling_eV": 8.14, "spin_orbit_coupling_included": false, "bare_ionisation_energy_eV": 11.4, "bare_electron_affinity_eV": 1.77}, "fit": "4 cells of MgF₂(100) on 5 of MoTe₂(0001), with [001] along [1-100], in 54.4 Å² and 156 atoms; the film is strained by +1.5% and −3.4% in the plane and +1.6% along its normal", "values": {"valence_offset_eV": -5.94, "conduction_offset_eV": 2.48, "work_of_separation_J_per_m2": 0.24, "shortest_distance_across_A": 3.3, "interface_dipole_eV": 0.32, "alignment": "straddling (type I), with the lower conduction edge in MoTe₂ and the higher valence edge in MoTe₂"}, "standard_errors": {}, "definitions": {"valence_offset_eV": "The film's valence edge less the substrate's.", "conduction_offset_eV": "The film's conduction edge less the substrate's.", "work_of_separation_J_per_m2": "The energy to part the interface into two relaxed slabs, with the film still strained.", "shortest_distance_across_A": "The shortest distance between an atom of the substrate and one of the film.", "interface_dipole_eV": "How far joining raises the film's levels against the substrate's, from where a common vacuum level puts them."}, "search": ["the learned potential PET-MAD, with D3's dispersion, relaxed 32 placings, and has a work of separation of 0.26 J/m² for this one", "MoTe₂ ends, before relaxing and in one cell of its face, in Te, Mo at 1.8 Å", "MgF₂ ends, before relaxing and in one cell of its face, in F, Mg at 0.9 Å, F at 1.8 Å, F at 2.3 Å"], "other_endings": [], "bonding": "shortest distance across 3.30 Å (F–Te, the film's atom first); contacts within 1.17 times their covalent radii and 0.7 Å of both atoms' shortest: none", "structure": {"cell_A": [[0.0, 6.142, 0.0], [-8.865, -3.071, 0.0], [0.0, 0.0, 60.48]], "symbols": "Te Mo Te Te Mo Te Te Mo Te Te Mo Te Te Mo Te Te Mo Te Te Mo Te Te Mo Te Te Mo Te Te Mo Te Te Mo Te Te Mo Te Te Mo Te Te Mo Te Te Mo Te Te Mo Te Te Mo Te Te Mo Te Te Mo Te Te Mo Te F Mg F F Mg F F Mg F F Mg F F Mg F F Mg F F Mg F F Mg F F Mg F F Mg F F Mg F F Mg F F Mg F F Mg F F Mg F F Mg F F Mg F F Mg F F Mg F F Mg F F Mg F F Mg F F Mg F F Mg F F Mg F F Mg F F Mg F F Mg F F Mg F F Mg F F Mg F F Mg F", "substrate_atoms": 60, "positions_from_the_learned_potential_A": [[-5.32, 1.02, 7.21], [-7.1, 2.05, 9.0], [-5.32, 1.02, 10.79], [-7.09, 2.05, 14.27], [-5.32, 1.02, 16.07], [-7.09, 2.05, 17.86], [-5.32, 1.02, 21.39], [-7.09, 2.05, 23.19], [-5.32, 1.02, 24.98], [-7.07, 2.04, 28.47], [-5.29, 1.01, 30.26], [-7.07, 2.03, 32.03], [-1.78, 1.02, 7.21], [-3.55, 2.05, 9.0], [-1.78, 1.02, 10.79], [-3.55, 2.05, 14.27], [-1.77, 1.02, 16.07], [-3.55, 2.05, 17.86], [-1.77, 1.02, 21.39], [-3.55, 2.05, 23.19], [-1.77, 1.02, 24.98], [-3.52, 2.04, 28.47], [-1.75, 1.01, 30.26], [-3.52, 2.03, 32.05], [-3.55, 4.09, 7.21], [-5.33, -1.02, 9.0], [-3.55, 4.09, 10.79], [-5.32, -1.02, 14.27], [-3.55, 4.09, 16.07], [-5.32, -1.02, 17.86], [-3.55, 4.09, 21.39], [-5.32, -1.02, 23.19], [-3.55, 4.09, 24.98], [-5.3, -1.04, 28.47], [-3.53, 4.08, 30.27], [-5.29, -1.03, 32.07], [-7.1, -2.05, 7.21], [-0.01, 2.05, 9.0], [-7.1, -2.05, 10.79], [0.0, 2.05, 14.27], [-7.09, -2.05, 16.07], [0.0, 2.05, 17.86], [-7.09, -2.05, 21.39], [0.0, 2.05, 23.19], [-7.09, -2.05, 24.98], [-8.84, -1.04, 28.47], [-7.07, -2.05, 30.27], [-8.84, -1.04, 32.06], [-0.0, 4.09, 7.21], [-1.78, 5.12, 9.0], [-0.01, 4.09, 10.79], [-1.77, 5.12, 14.27], [0.0, 4.09, 16.07], [-1.77, 5.12, 17.86], [0.0, 4.09, 21.39], [-1.77, 5.12, 23.19], [0.0, 4.09, 24.98], [-1.75, 5.1, 28.47], [-8.84, 1.0, 30.26], [-1.74, 5.11, 32.05], [-0.59, 5.08, 53.27], [-8.82, 0.47, 52.32], [-7.75, 2.01, 51.49], [-1.15, 3.54, 50.79], [-2.11, 5.08, 49.95], [-7.48, 0.47, 49.08], [-0.82, 5.08, 48.47], [-8.76, 0.47, 47.6], [-7.86, 2.01, 46.71], [-1.21, 3.54, 46.16], [-2.11, 5.08, 45.27], [-7.45, 0.47, 44.38], [-0.8, 5.08, 43.83], [-8.76, 0.47, 42.94], [-7.86, 2.01, 42.05], [-1.21, 3.54, 41.5], [-2.11, 5.08, 40.61], [-7.46, 0.47, 39.72], [-0.84, 5.08, 39.11], [-8.77, 0.47, 38.27], [-7.82, 2.01, 37.4], [-1.1, 3.54, 36.71], [-2.16, 5.08, 35.91], [-7.24, 0.47, 34.93], [-5.02, 2.01, 53.27], [-4.39, 0.47, 52.32], [-3.32, 2.01, 51.49], [-5.59, 0.47, 50.79], [-6.54, 2.01, 49.95], [-3.04, 0.47, 49.08], [-5.26, 2.01, 48.47], [-4.33, 0.47, 47.6], [-3.43, 2.01, 46.71], [-5.64, 0.47, 46.16], [-6.55, 2.01, 45.27], [-3.02, 0.47, 44.38], [-5.23, 2.01, 43.83], [-4.33, 0.47, 42.94], [-3.43, 2.01, 42.05], [-5.64, 0.47, 41.5], [-6.55, 2.01, 40.61], [-3.03, 0.47, 39.72], [-5.27, 2.01, 39.11], [-4.33, 0.47, 38.27], [-3.38, 2.01, 37.4], [-5.54, 0.48, 36.71], [-6.6, 2.01, 35.91], [-2.81, 0.47, 34.94], [-0.59, 2.01, 53.27], [-8.82, -2.6, 52.32], [-7.75, -1.06, 51.49], [-1.15, 0.47, 50.79], [-2.11, 2.01, 49.95], [-7.48, 3.54, 49.08], [-0.82, 2.01, 48.47], [-8.76, -2.6, 47.6], [-7.86, -1.06, 46.71], [-1.21, 0.47, 46.16], [-2.11, 2.01, 45.27], [-7.45, 3.54, 44.38], [-0.8, 2.01, 43.83], [-8.76, -2.6, 42.94], [-7.86, -1.06, 42.05], [-1.21, 0.47, 41.5], [-2.11, 2.01, 40.61], [-7.46, 3.54, 39.72], [-0.84, 2.01, 39.11], [-8.76, -2.6, 38.27], [-7.81, -1.06, 37.4], [-1.1, 0.47, 36.71], [-2.16, 2.0, 35.91], [-7.24, 3.55, 34.94], [-5.02, -1.06, 53.27], [-4.39, 3.54, 52.32], [-3.32, -1.06, 51.49], [-5.59, 3.54, 50.79], [-6.54, -1.06, 49.95], [-3.04, 3.54, 49.08], [-5.26, -1.06, 48.47], [-4.33, 3.54, 47.6], [-3.43, -1.06, 46.71], [-5.64, 3.54, 46.16], [-6.55, -1.06, 45.27], [-3.02, 3.54, 44.38], [-5.23, -1.06, 43.83], [-4.33, 3.54, 42.94], [-3.43, -1.06, 42.05], [-5.64, 3.54, 41.5], [-6.55, -1.06, 40.61], [-3.03, 3.54, 39.72], [-5.27, -1.06, 39.11], [-4.33, 3.54, 38.27], [-3.38, -1.07, 37.4], [-5.53, 3.54, 36.71], [-6.59, -1.06, 35.91], [-2.8, 3.54, 34.94]], "relaxed_positions_A": [[-5.32, 1.02, 7.21], [-7.1, 2.05, 9.0], [-5.32, 1.02, 10.79], [-7.09, 2.05, 14.27], [-5.32, 1.02, 16.07], [-7.09, 2.05, 17.86], [-5.32, 1.02, 21.39], [-7.09, 2.05, 23.19], [-5.32, 1.02, 24.98], [-7.08, 2.04, 28.5], [-5.3, 1.0, 30.28], [-7.07, 2.03, 32.06], [-1.78, 1.02, 7.21], [-3.55, 2.05, 9.0], [-1.78, 1.02, 10.79], [-3.55, 2.05, 14.27], [-1.77, 1.02, 16.07], [-3.55, 2.05, 17.86], [-1.77, 1.02, 21.39], [-3.55, 2.05, 23.19], [-1.77, 1.02, 24.98], [-3.53, 2.03, 28.5], [-1.76, 1.01, 30.29], [-3.55, 2.03, 32.07], [-3.55, 4.09, 7.21], [-5.33, -1.02, 9.0], [-3.55, 4.09, 10.79], [-5.32, -1.02, 14.27], [-3.55, 4.09, 16.07], [-5.32, -1.02, 17.86], [-3.55, 4.09, 21.39], [-5.32, -1.02, 23.19], [-3.55, 4.09, 24.98], [-5.31, -1.05, 28.5], [-3.54, 4.08, 30.3], [-5.31, -1.04, 32.1], [-7.1, -2.05, 7.21], [-0.01, 2.05, 9.0], [-7.1, -2.05, 10.79], [0.0, 2.05, 14.27], [-7.09, -2.05, 16.07], [0.0, 2.05, 17.86], [-7.09, -2.05, 21.39], [0.0, 2.05, 23.19], [-7.09, -2.05, 24.98], [-8.85, -1.04, 28.5], [-7.08, -2.05, 30.3], [-8.86, -1.04, 32.1], [-0.0, 4.09, 7.21], [-1.78, 5.12, 9.0], [-0.01, 4.09, 10.79], [-1.77, 5.12, 14.27], [0.0, 4.09, 16.07], [-1.77, 5.12, 17.86], [0.0, 4.09, 21.39], [-1.77, 5.12, 23.19], [0.0, 4.09, 24.98], [-1.76, 5.1, 28.5], [-8.85, 1.0, 30.29], [-1.75, 5.1, 32.08], [-0.59, 5.08, 53.23], [-8.82, 0.48, 52.28], [-7.74, 2.01, 51.45], [-1.15, 3.55, 50.75], [-2.11, 5.08, 49.91], [-7.47, 0.48, 49.04], [-0.82, 5.08, 48.44], [-8.76, 0.48, 47.56], [-7.86, 2.01, 46.67], [-1.21, 3.54, 46.12], [-2.11, 5.08, 45.23], [-7.44, 0.48, 44.34], [-0.8, 5.09, 43.79], [-8.76, 0.48, 42.9], [-7.86, 2.01, 42.02], [-1.21, 3.54, 41.46], [-2.11, 5.08, 40.57], [-7.47, 0.48, 39.71], [-0.82, 5.08, 39.09], [-8.75, 0.48, 38.22], [-7.78, 2.01, 37.4], [-1.08, 3.55, 36.67], [-2.16, 5.08, 35.86], [-7.3, 0.47, 34.97], [-5.02, 2.01, 53.23], [-4.38, 0.48, 52.28], [-3.31, 2.01, 51.45], [-5.58, 0.48, 50.75], [-6.54, 2.01, 49.91], [-3.04, 0.48, 49.04], [-5.25, 2.01, 48.44], [-4.32, 0.48, 47.56], [-3.42, 2.01, 46.67], [-5.64, 0.47, 46.12], [-6.54, 2.01, 45.23], [-3.01, 0.48, 44.34], [-5.23, 2.02, 43.79], [-4.32, 0.48, 42.9], [-3.42, 2.01, 42.02], [-5.64, 0.47, 41.46], [-6.54, 2.01, 40.57], [-3.04, 0.48, 39.71], [-5.25, 2.01, 39.09], [-4.32, 0.48, 38.22], [-3.35, 2.01, 37.4], [-5.52, 0.48, 36.67], [-6.6, 2.01, 35.86], [-2.87, 0.48, 34.97], [-0.59, 2.01, 53.23], [-8.82, -2.59, 52.28], [-7.74, -1.06, 51.45], [-1.15, 0.48, 50.75], [-2.11, 2.01, 49.91], [-7.47, 3.55, 49.04], [-0.82, 2.01, 48.44], [-8.76, -2.59, 47.56], [-7.86, -1.06, 46.67], [-1.21, 0.47, 46.12], [-2.11, 2.01, 45.23], [-7.44, 3.55, 44.34], [-0.8, 2.02, 43.79], [-8.76, -2.59, 42.9], [-7.86, -1.06, 42.02], [-1.21, 0.47, 41.46], [-2.11, 2.01, 40.57], [-7.47, 3.55, 39.71], [-0.82, 2.01, 39.09], [-8.75, -2.59, 38.22], [-7.78, -1.06, 37.4], [-1.08, 0.48, 36.67], [-2.16, 2.01, 35.87], [-7.31, 3.56, 34.98], [-5.02, -1.06, 53.23], [-4.38, 3.55, 52.28], [-3.31, -1.06, 51.45], [-5.58, 3.55, 50.75], [-6.54, -1.06, 49.91], [-3.04, 3.55, 49.04], [-5.25, -1.06, 48.44], [-4.32, 3.55, 47.56], [-3.42, -1.06, 46.67], [-5.64, 3.54, 46.12], [-6.54, -1.06, 45.23], [-3.01, 3.55, 44.34], [-5.23, -1.05, 43.79], [-4.32, 3.55, 42.9], [-3.42, -1.06, 42.02], [-5.64, 3.54, 41.46], [-6.54, -1.06, 40.57], [-3.04, 3.55, 39.71], [-5.25, -1.06, 39.09], [-4.32, 3.55, 38.22], [-3.35, -1.06, 37.39], [-5.52, 3.54, 36.67], [-6.59, -1.06, 35.86], [-2.87, 3.54, 34.97]], "largest_force_eV_per_A": 0.064}, "run_times": ["structure search with the learned potential PET-MAD and D3 (156 atoms): 209 s on 16 vCPUs (AMD EPYC).", "r²SCAN+rVV10 potentials and edges of a bulk crystal in our DFT code, 2 runs (6 atoms): 3 to 4 s each on 16 vCPUs (AMD EPYC).", "HSE06 band edges of a bulk crystal in our DFT code, 2 runs (6 atoms): 5 to 31 s each on 16 vCPUs (Intel Xeon).", "r²SCAN+rVV10 relaxation of a slab in our DFT code, 3 runs (60 to 156 atoms): 45 to 575 s each on 16 vCPUs (AMD EPYC).", "r²SCAN+rVV10 single point of a slab in our DFT code, 3 runs (60 to 156 atoms): 49 to 335 s each on 16 vCPUs (AMD EPYC)."]}